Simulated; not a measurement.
{"series": "Pairs of C on a site of O with a defect on a site of Al in α-Al2O3, at the charge -1", "what_changes": "the partner", "about": "These values are gathered from the members' own records, and the series may have further members that aren't given here. A pair of members is compared in the methods that have both. The methods disagree on it if two put it in opposite orders, each by more than any stated margin, and it's otherwise too close to tell if one is within that margin. Signs are counted likewise. A percentage is null where the mean size is within the margin. Agreement between methods doesn't show that they're right.", "quantities": [{"quantity": "the relaxation volume with the Fermi level tied to the valence band's edge, in Å³", "methods_and_checks": ["Plane-wave PAW DFT, from supercells' stresses, with each method on its own lattice. Against measurements, and as a share of their mean size, HSE06 missed the volumes of 12 dopants in Si, Ge, GaAs and diamond by 20% on average, the pressure shifts of 16 levels in Si, Ge, GaAs and InP by 19%, and the traceless dipoles of 6 defects in Si and diamond by 26%, with every clear sign right. Most of those levels' shifts are largely the band's own. No other host was checked, and so no oxide or nitride."], "members": [{"member": "C on a site of Al", "HSE06": 3.3, "DD-r²SCAN": 3.3, "r²SCAN": 3.2}, {"member": "Ca on a site of Al", "HSE06": 17.8, "DD-r²SCAN": 17.7, "r²SCAN": 17.7}, {"member": "Ga on a site of Al", "HSE06": 9.7, "DD-r²SCAN": 9.4, "r²SCAN": 9.6}, {"member": "Ge on a site of Al", "HSE06": 9.1, "DD-r²SCAN": 8.7, "r²SCAN": 9.1}, {"member": "Hf on a site of Al", "HSE06": 17.4, "DD-r²SCAN": 17.3, "r²SCAN": 17.2}, {"member": "La on a site of Al", "HSE06": 24.7, "DD-r²SCAN": 24.7, "r²SCAN": 25.0}, {"member": "Mg on a site of Al", "HSE06": 10.1, "DD-r²SCAN": 9.9, "r²SCAN": 9.9}, {"member": "Si on a site of Al", "HSE06": 4.9, "DD-r²SCAN": 4.8, "r²SCAN": 5.0}, {"member": "Y on a site of Al", "HSE06": 20.1, "DD-r²SCAN": 20.0, "r²SCAN": 20.2}, {"member": "Zn on a site of Al", "HSE06": 10.8, "DD-r²SCAN": 10.6, "r²SCAN": 10.4}, {"member": "Zr on a site of Al", "HSE06": 17.6, "DD-r²SCAN": 17.6, "r²SCAN": 17.7}], "agreement": {"margin": 0.7, "all methods": {"on_each_member's_sign": {"agree": 11, "disagree": 0}, "on_each_pair's_order": {"agree": 49, "disagree": 0, "too_close_to_tell": 6}}, "DD-r²SCAN against HSE06": {"on_each_member's_sign": {"agree": 11, "disagree": 0}, "on_each_pair's_order": {"agree": 49, "disagree": 0, "too_close_to_tell": 6}, "mean_difference": -0.136, "mean_absolute_difference_as_percent_of_the_mean_size": 1.0, "mean_absolute_difference_in_changes_between_members_as_percent_of_their_mean_size": 1.8}, "r²SCAN against HSE06": {"on_each_member's_sign": {"agree": 11, "disagree": 0}, "on_each_pair's_order": {"agree": 49, "disagree": 0, "too_close_to_tell": 6}, "mean_difference": -0.0455, "mean_absolute_difference_as_percent_of_the_mean_size": 1.2, "mean_absolute_difference_in_changes_between_members_as_percent_of_their_mean_size": 2.8}}}]}